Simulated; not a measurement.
{"material": "Cmc2₁ SrBi₂Ta₂O₉(100) on P4/nmm WO₃(001)", "family": "junctions of semiconductors and insulators", "design": {"substrate": "WO3", "film": "SrBi2Ta2O9", "fit": 1}, "method": "One abrupt interface between two stoichiometric slabs in vacuum, at 0 K, with the film strained to the substrate. Indices are on the axes of each space group's standard setting. Each crystal was relaxed beforehand in r²SCAN+rVV10 in VASP. The learned potential PET-MAD ranked its faces and endings, and with D3 chose the arrangement, and but for magnetic metals and some other magnets set the film's thinning and inner displacements and each slab's far face, which DFT holds as they are. r²SCAN+rVV10 in our DFT code (PAW, 480 eV, dipole correction) relaxed up to 6 Å on each side of the interface, and the same atoms of each slab alone, for up to three pairs of endings. The values are those of the pair with the highest work of separation less the cost of its two cuts, which is the potential's less what the bare slabs gain in DFT. Band edges are those of the unstrained bulk crystals in HSE06, plus any spin–orbit shift from r²SCAN in VASP, lined up by the atoms' potentials in each slab's middle, and followed to the interface along any field there.", "check_against_measurements": {"summary": "The valence offsets were compared with published measurements on 103 pairs, whatever face was measured, and the conduction offsets on 40, many of them derived from measured gaps. They were 0.91 and 0.93 eV off (root mean square). Half of the valence offsets were within 0.38 eV, but 19 missed by over 1 eV, and the worst by 3.9 eV. Sorted afterwards, those with a face that is said to be made neutral by a partly filled plane, or with a warning of a field, did no better than predicting no change, and those with a gap of over 6 eV were about 1.2 eV off. The work and the dipole are unchecked. About a fifth of the library was added after this comparison: most of its magnets, ordered alloys and semimetals, every crystal of over 24 atoms, and those with Pr, Nd or a noble gas.", "properties": {"valence offset": {"bar": "missed, with a mean error in a change of 0.92 eV, against a bar of 0.35 and 1.76 for predicting no change", "least_change_taken_as_resolved": "0.95 eV"}, "conduction offset": {"bar": "missed, with a mean error in a change of 0.70 eV, against a bar of 0.35 and 1.42 for predicting no change", "least_change_taken_as_resolved": "0.95 eV"}}}, "known_limit": "Our DFT code often warns that a k-mesh, which is shifted off Γ, lacks the crystal's symmetry. For 107 bulk crystals with that warning, the HSE06 gaps were within 0.1 eV of VASP's. Its effect on the slabs is untested.", "warnings": ["Only those faces of SrBi₂Ta₂O₉ that have small cells were tried, so it may have one of lower energy.", "Nothing tests how far the two crystals would react in time, or whether this interface could be grown. Other faces, endings or oxygen contents can give very different values."], "caution": "Some of these results are doubtful; see the notes after them.", "substrate": {"formula": "WO3", "space_group": "P4/nmm", "lattice_lengths_A": [5.302, 5.302, 3.92], "face": "(001)", "cells_in_the_ending": 1, "outer_planes_before_relaxing": "O, WO₄ at 2.0 Å, W at 2.3 Å (the cut goes through a plane of O₂, and leaves it partly filled, with O)", "on_the_relaxed_bare_face": "each element's outermost atom lies at a depth of 0.0 Å for O and 1.7 Å for W", "hse06_gap_eV": 1.66, "r2scan_rvv10_gap_without_spin_orbit_coupling_eV": 0.94, "spin_orbit_coupling_included": true, "bare_ionisation_energy_eV": 8.55, "bare_electron_affinity_eV": 6.88}, "film": {"formula": "SrBi2Ta2O9", "space_group": "Cmc2_1", "lattice_lengths_A": [24.755, 5.533, 5.518], "face": "(100)", "cells_in_the_ending": 1, "outer_planes_before_relaxing": "O₂, Bi₂ at 1.3 Å, O₂ at 2.3 Å (the cut goes through a plane of O₄, and leaves it partly filled, with O₂)", "on_the_relaxed_bare_face": "each element's outermost atom lies at a depth of 0.0 Å for O, 1.0 Å for Bi, 4.2 Å for Ta and 6.4 Å for Sr", "note": "The lattice lengths are the unstrained crystal's, and the bare levels the strained film's.", "hse06_gap_eV": 3.74, "r2scan_rvv10_gap_without_spin_orbit_coupling_eV": 2.9, "spin_orbit_coupling_included": true, "bare_ionisation_energy_eV": 8.38, "bare_electron_affinity_eV": 4.65}, "fit": "1 cell of SrBi₂Ta₂O₉(100) on 1 of WO₃(001), with [010] along [100], in 28.1 Å² and 104 atoms; the film is strained by −3.9% and −4.2% in the plane and +3.5% along its normal", "values": {"valence_offset_eV": 0.41, "conduction_offset_eV": 2.49, "work_of_separation_J_per_m2": 1.15, "shortest_distance_across_A": 2.14, "interface_dipole_eV": 0.25, "alignment": "staggered (type II), with the lower conduction edge in WO₃ and the higher valence edge in SrBi₂Ta₂O₉"}, "standard_errors": {}, "definitions": {"valence_offset_eV": "The film's valence edge less the substrate's.", "conduction_offset_eV": "The film's conduction edge less the substrate's.", "work_of_separation_J_per_m2": "The energy to part the interface into two relaxed slabs, with the film still strained.", "shortest_distance_across_A": "The shortest distance between an atom of the substrate and one of the film.", "interface_dipole_eV": "How far joining raises the film's levels against the substrate's, from where a common vacuum level puts them."}, "search": ["the learned potential PET-MAD, with D3's dispersion, relaxed 32 placings, and has a work of separation of 1.05 J/m² for this one", "WO₃ ends, before relaxing and in one cell of its face, in O, WO₄ at 2.0 Å, W at 2.3 Å (the cut goes through a plane of O₂, and leaves it partly filled, with O)", "SrBi₂Ta₂O₉ ends, before relaxing and in one cell of its face, in O₂, Bi₂ at 1.3 Å, O₂ at 2.3 Å (the cut goes through a plane of O₄, and leaves it partly filled, with O₂)"], "other_endings": [], "bonding": "shortest distance across 2.14 Å (O–W, the film's atom first); contacts within 1.17 times their covalent radii and 0.7 Å of both atoms' shortest: O–W 3.6 per nm² at 2.14 Å, Bi–O 3.6 per nm² at 2.35 Å", "structure": {"cell_A": [[5.302, 0.0, 0.0], [0.0, 5.302, 0.0], [0.0, 0.0, 64.0]], "symbols": "O W O O O O W O O W O O O O W O O W O O O O W O O W O O O O W O O W O O O O W O O W O O O O W O O O Bi Bi O O Ta Ta O O O O Sr Sr O O O O O O Ta Ta O O Bi Bi O O O O Bi Bi O O Ta Ta O O O O Sr Sr O O O O Ta Ta O O O O Bi Bi O O", "substrate_atoms": 48, "positions_from_the_learned_potential_A": [[5.3, 2.65, 7.26], [0.01, 2.65, 8.94], [3.95, 1.3, 9.22], [1.35, 1.3, 9.22], [1.35, 4.01, 9.21], [3.94, 4.0, 9.21], [2.66, 0.0, 9.63], [5.3, 2.66, 11.26], [2.65, 5.3, 11.35], [0.0, 2.65, 13.02], [3.98, 1.33, 13.28], [1.33, 1.33, 13.28], [1.33, 3.98, 13.28], [3.98, 3.98, 13.28], [2.65, 0.0, 13.53], [0.0, 2.65, 15.19], [2.65, 0.0, 15.28], [0.0, 2.65, 16.94], [3.98, 1.33, 17.2], [1.33, 1.33, 17.2], [1.33, 3.98, 17.2], [3.98, 3.98, 17.2], [2.65, 0.0, 17.45], [0.0, 2.65, 19.11], [2.65, 0.0, 19.21], [0.0, 2.65, 20.86], [3.98, 1.33, 21.12], [1.33, 1.33, 21.12], [1.33, 3.98, 21.12], [3.98, 3.98, 21.12], [2.65, 0.0, 21.37], [0.0, 2.65, 23.03], [2.65, 0.0, 23.13], [0.0, 2.65, 24.78], [3.98, 1.33, 25.04], [1.33, 1.33, 25.04], [1.33, 3.98, 25.04], [3.98, 3.98, 25.04], [2.64, 0.01, 25.28], [0.07, 2.53, 27.05], [2.6, 0.06, 27.04], [5.1, 2.59, 28.78], [4.06, 1.12, 28.93], [1.46, 1.52, 29.29], [1.1, 4.14, 28.86], [3.75, 3.79, 28.82], [2.46, 5.26, 29.14], [2.68, 5.01, 30.9], [3.35, 0.23, 56.74], [2.46, 2.87, 56.73], [3.91, 1.9, 55.69], [1.92, 4.55, 55.68], [3.62, 4.16, 54.32], [2.22, 1.51, 54.32], [4.21, 4.13, 52.54], [1.62, 1.49, 52.53], [5.27, 2.48, 52.61], [0.55, 5.13, 52.6], [3.1, 0.3, 52.03], [2.73, 2.95, 52.03], [1.62, 4.24, 50.33], [4.22, 1.58, 50.33], [1.4, 1.48, 50.33], [4.43, 4.11, 50.33], [2.69, 3.01, 48.49], [3.13, 0.35, 48.51], [0.57, 5.14, 48.16], [5.25, 2.48, 48.13], [1.59, 1.5, 48.1], [4.24, 4.14, 48.11], [1.86, 1.48, 46.24], [3.98, 4.16, 46.24], [1.73, 4.37, 45.23], [4.19, 1.72, 45.21], [0.31, 0.33, 43.92], [0.27, 2.98, 43.92], [2.92, 2.97, 43.92], [2.97, 0.33, 43.91], [1.54, 1.72, 42.63], [4.38, 4.37, 42.61], [1.33, 4.15, 41.6], [4.52, 1.48, 41.6], [1.59, 4.15, 39.73], [4.24, 1.5, 39.74], [2.6, 2.47, 39.71], [3.22, 5.14, 39.7], [0.48, 0.35, 39.33], [0.04, 3.01, 39.35], [4.27, 4.24, 37.51], [1.57, 1.58, 37.51], [4.05, 1.48, 37.52], [1.78, 4.11, 37.52], [0.06, 2.98, 35.76], [0.46, 0.32, 35.76], [4.25, 1.48, 35.3], [1.56, 4.13, 35.25], [3.21, 5.12, 35.27], [2.61, 2.47, 35.28], [4.72, 1.55, 33.48], [1.12, 4.16, 33.45], [4.3, 4.19, 32.36], [1.13, 1.56, 32.03], [5.11, 2.81, 30.92], [0.0, 0.15, 31.17]], "relaxed_positions_A": [[5.3, 2.65, 7.26], [0.01, 2.65, 8.94], [3.95, 1.3, 9.22], [1.35, 1.3, 9.22], [1.35, 4.01, 9.21], [3.94, 4.0, 9.21], [2.66, 0.0, 9.63], [5.3, 2.66, 11.26], [2.65, 5.3, 11.35], [0.0, 2.65, 13.02], [3.98, 1.33, 13.28], [1.33, 1.33, 13.28], [1.33, 3.98, 13.28], [3.98, 3.98, 13.28], [2.65, 0.0, 13.53], [0.0, 2.65, 15.19], [2.65, 0.0, 15.28], [0.0, 2.65, 16.94], [3.98, 1.33, 17.2], [1.33, 1.33, 17.2], [1.33, 3.98, 17.2], [3.98, 3.98, 17.2], [2.65, 0.0, 17.45], [0.0, 2.65, 19.11], [2.65, 0.0, 19.21], [0.0, 2.65, 20.86], [3.98, 1.33, 21.12], [1.33, 1.33, 21.12], [1.33, 3.98, 21.12], [3.98, 3.98, 21.12], [2.65, 0.0, 21.37], [0.0, 2.65, 23.03], [2.65, 0.0, 23.13], [0.0, 2.65, 24.78], [3.98, 1.33, 25.04], [1.33, 1.33, 25.04], [1.33, 3.98, 25.04], [3.98, 3.98, 25.04], [2.65, 0.01, 25.28], [0.04, 2.58, 26.97], [2.61, 0.05, 27.02], [5.12, 2.61, 28.72], [4.1, 1.12, 28.87], [1.49, 1.54, 29.16], [1.13, 4.15, 28.83], [3.76, 3.79, 28.82], [2.47, 5.29, 29.12], [2.7, 5.1, 30.88], [3.32, 0.19, 56.68], [2.43, 2.84, 56.67], [3.88, 1.86, 55.62], [1.89, 4.52, 55.61], [3.59, 4.13, 54.26], [2.19, 1.47, 54.25], [4.18, 4.1, 52.47], [1.59, 1.45, 52.47], [5.25, 2.45, 52.54], [0.52, 5.1, 52.54], [3.07, 0.27, 51.96], [2.7, 2.92, 51.97], [1.59, 4.21, 50.26], [4.19, 1.55, 50.26], [1.37, 1.44, 50.27], [4.4, 4.07, 50.27], [2.66, 2.98, 48.43], [3.1, 0.31, 48.44], [0.54, 5.11, 48.09], [5.22, 2.44, 48.07], [1.56, 1.46, 48.04], [4.21, 4.11, 48.04], [1.84, 1.45, 46.17], [3.95, 4.12, 46.18], [1.7, 4.34, 45.16], [4.16, 1.68, 45.15], [0.28, 0.29, 43.86], [0.24, 2.94, 43.86], [2.89, 2.94, 43.85], [2.94, 0.29, 43.85], [1.51, 1.69, 42.56], [4.35, 4.34, 42.54], [1.3, 4.12, 41.54], [4.49, 1.45, 41.54], [1.56, 4.11, 39.67], [4.22, 1.46, 39.67], [2.57, 2.44, 39.64], [3.19, 5.1, 39.63], [0.45, 0.31, 39.27], [0.01, 2.98, 39.29], [4.24, 4.21, 37.45], [1.54, 1.55, 37.45], [4.02, 1.44, 37.45], [1.75, 4.07, 37.45], [0.01, 2.96, 35.68], [0.45, 0.3, 35.68], [4.22, 1.45, 35.27], [1.54, 4.1, 35.21], [3.2, 5.07, 35.21], [2.56, 2.42, 35.22], [4.67, 1.51, 33.42], [1.09, 4.12, 33.39], [4.33, 4.17, 32.3], [1.11, 1.54, 32.08], [5.17, 2.79, 30.86], [0.05, 0.14, 31.13]], "largest_force_eV_per_A": 0.031}, "notes_on_the_results": {"warnings": ["The slab of WO₃ carries a field, by which its levels are put 0.14 eV lower at the interface than in its middle. The values are less sure for that.", "WO₃'s bare levels, and so the dipole, are those of its partly filled plane, and may be far from a real surface's. So may the line-up, where the crystals hardly bond.", "The slab of SrBi₂Ta₂O₉ carries a field, by which its levels are put 0.12 eV lower at the interface than in its middle. The values are less sure for that.", "In the slab of SrBi₂Ta₂O₉, the elements' potentials have shifted from the bulk's by amounts that differ by 0.70 eV, and their mean places its edges.", "SrBi₂Ta₂O₉'s bare levels, and so the dipole, are those of its partly filled plane, and may be far from a real surface's. So may the line-up, where the crystals hardly bond.", "In the joined cell, through much of the slab of SrBi₂Ta₂O₉, some distances between neighbours have changed by about 0.5 Å beyond any strain, so it may no longer have the structure that is named."]}, "run_times": ["structure search with the learned potential PET-MAD and D3 (104 atoms): 265 s on 16 vCPUs (AMD EPYC).", "r²SCAN+rVV10 potentials and edges of a bulk crystal in our DFT code, 2 runs (8 to 28 atoms): 8 to 16 s each on 16 vCPUs (AMD EPYC, Intel Xeon).", "HSE06 band edges of a bulk crystal in our DFT code (8 atoms): 5 s on 16 vCPUs (AMD EPYC).", "HSE06 band edges of a bulk crystal in our DFT code (28 atoms): 33 s on 60 vCPUs (AMD EPYC).", "r²SCAN+rVV10 relaxation of a slab in our DFT code, 3 runs (48 to 104 atoms): 54 to 1,184 s each on 16 vCPUs (Intel Xeon).", "r²SCAN+rVV10 single point of a slab in our DFT code, 3 runs (48 to 104 atoms): 42 to 300 s each on 16 vCPUs (Intel Xeon)."]}